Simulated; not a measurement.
{"property": "nucleation of a metal on a surface: a small cluster, flat against heaped", "metal": "Pd", "atoms": 6, "substrate": "bare GaN(10-10)", "series": ["Pd clusters on bare GaN(10-10), by the number of atoms", "Clusters of 6 atoms on bare GaN(10-10), by the metal", "Clusters of 6 Pd atoms, by the substrate"], "slab": "The slab was cut from the bulk crystal, with 4 bilayers and a bare, relaxed back. The lowest 2 are held. Its cell has 96 atoms.", "method": "Plane-wave PAW DFT, with a dipole correction, a 2×2 k-mesh and 0.03 eV of Gaussian smearing, from which the energies are extrapolated to none. r²SCAN+rVV10 (cutoff 510 eV) chose the structures. PBEsol (510 eV) and rev-vdW-DF2 (510 eV) relaxed those again wherever they give a value, with no wider search. All are on r²SCAN+rVV10's lattice. HSE06+D3(BJ) (510 eV) gives single points on r²SCAN+rVV10's structures. In the DFT code each final energy had a search for lower electronic states with collinear spins, which doesn't try every magnetic order. There is no spin–orbit, zero-point or thermal term, and no vibrations were calculated. The free atom is in each method's lowest state, which needn't be the real atom's.", "search": "The learned potentials PET-MAD-S v1.6.0 and PET-OMat-S v1.0.0 (with D3) and a third one relaxed 490 random, grown and altered starts, and any that split or came within 4.3 Å of its periodic image was dropped. r²SCAN+rVV10 at 450 eV on a 1×1 k-mesh shifted off Γ began to relax 21 of their low structures, and went on with 5, of which 2 had the full settings. A potential also chose some of the relaxations' steps, but every structure here ends on DFT's own forces (at most 0.06 eV/Å, or 0.08 in the other relaxed methods).", "definitions": "A cluster is heaped if an atom sits on top of others, or stands over 1.2 Å above one and clearly further from the slab, so an upright one counts. Any other is called flat, and can be tilted, puckered or even three-dimensional. Either may be a saddle. One under which a bond of the slab has parted counts apart, as reacted. Reactions, alloying and defects weren't searched for. But for their difference, the energies are of the lower of flat and heaped, and a positive binding is a gain.", "known_errors": "This method missed our own marks against measurements. In r²SCAN+rVV10, dimers' binding on metals had a median error of 47% (0.09 eV; always guessing the measured median gives 34%), too strong in 6 of 14, with the right sign in 10 of 11 changes over 0.1 eV. Lone atoms' binding, nearly all on metals, had a median error of 26% (0.53 eV; always guessing the measured median gives 15%), too strong in 21 of 26, with the right sign in 48 of 62 changes over 0.1 eV. Whether the flat cluster of six is the lower gave the observed wetting in 50 of 59 pairs, and wrongly said 'wets' in 9 and 'does not wet' in 0, while guessing that metals alone are wetted gets 50. No nitride, silica or passivated face was among these. A search of twice the effort from another seed, on 25 random pairs of this sort, ended over 0.1 eV lower for 8 of 129 structures and as much higher for 1 (by at most 1.2 eV, or 11% of that one's binding against free atoms). It found 6 forms that the first hadn't, and missed 3. With a denser mesh (and a metal one layer thicker) or a wider sheet, the binding per atom of 12 clusters of four against free atoms moved by at most 0.09 eV (2%). Heaped less flat moved by at most 0.11 eV (10% of its mean size), but for one case whose new search missed the lowest heap, by 2.0 eV.", "doubts": ["Bulk Pd is magnetic in r²SCAN+rVV10, which the real metal isn't.", "Some of these results are doubtful; see the notes after them."], "energies_eV": {"heaped less flat, for the whole cluster (positive if flat is lower)": {"r²SCAN+rVV10": 0.12, "PBEsol": 0.07, "rev-vdW-DF2": 0.14, "HSE06+D3(BJ)": 0.13}, "binding per atom, against lone adatoms": {"r²SCAN+rVV10": 0.59, "PBEsol": 0.66, "rev-vdW-DF2": 0.53, "HSE06+D3(BJ)": 0.4}, "binding of the last atom, against a lone adatom": {"r²SCAN+rVV10": 0.8, "PBEsol": 0.89, "rev-vdW-DF2": 0.79}, "energy per atom over the bulk metal": {"r²SCAN+rVV10": 0.9, "PBEsol": 0.91, "rev-vdW-DF2": 0.79}, "binding per atom, against free atoms": {"r²SCAN+rVV10": 3.54, "PBEsol": 3.53, "rev-vdW-DF2": 3.24, "HSE06+D3(BJ)": 2.92}, "binding against two clusters, of 4 and 2 atoms": {"r²SCAN+rVV10": 1.46, "PBEsol": 1.76, "rev-vdW-DF2": 1.43, "HSE06+D3(BJ)": 0.92}, "binding against two clusters, of 3 and 3 atoms": {"r²SCAN+rVV10": 1.52, "PBEsol": 1.84, "rev-vdW-DF2": 1.72}}, "agreement_on_the_sign": {"heaped less flat, for the whole cluster (positive if flat is lower)": "all 4 methods agree", "binding per atom, against lone adatoms": "all 4 methods agree"}, "structures_in_r²SCAN+rVV10": {"surface_cell_ang": [[10.85, 0.0], [-4.94, 9.09]], "flat": {"shape": "planar", "raised_atoms": 0, "distances_between_neighbours_ang": [2.56, 2.56, 2.66, 2.66, 2.75, 2.77, 2.78, 2.87, 2.87], "each_atom's_nearest_in_the_slab_ang": ["Ga 2.54, Ga 2.71", "Ga 2.54, Ga 2.70", "N 2.08", "N 2.13", "N 2.14", "N 1.99"], "heights_over_the_clean_slab's_highest_atom_but_H_ang": [2.1, 2.09, 1.59, 1.64, 1.64, 1.62], "largest_move_of_a_slab_atom_but_H_ang": 0.43, "bader_charge_e": -0.2, "atoms'_Hirshfeld_moments_muB": [0.0, 0.0, 0.0, 0.0, 0.0, 0.0], "moment_of_the_cell_muB": 0.0, "highest_filled_and_lowest_empty_level_on_the_mesh_from_the_vacuum_eV": [-5.0, -4.53], "binding_within_the_cluster_lifted_off_and_frozen_eV": 9.95, "binding_of_that_frozen_cluster_to_the_slab_eV": 11.31, "distance_to_its_periodic_image_ang": 5.5, "atoms_from_its_middle_ang": ["Pd 0.84 1.32 0.32", "Pd -1.57 0.01 0.31", "Pd 0.76 -1.40 -0.19", "Pd -1.50 -2.60 -0.14", "Pd 3.00 -0.16 -0.14", "Pd -1.54 2.84 -0.16"], "nearest_slab_atoms_ang": ["N -1.11 2.05 -1.93", "N 1.43 -2.64 -1.72", "N -1.40 -4.05 -1.72", "N 4.16 -1.03 -1.72", "Ga -0.18 0.33 -1.78", "Ga 2.53 1.75 -1.76", "Ga -2.84 -1.17 -1.76", "Ga -2.57 4.73 -1.69", "Ga 2.46 -1.25 -2.66", "Ga -0.29 -2.74 -2.66", "Ga 0.09 3.34 -2.66", "Ga -2.84 1.75 -2.66", "N -3.83 0.43 -1.75", "N 1.52 0.44 -2.78", "N -1.19 -1.03 -2.78", "N 1.73 3.45 -1.75", "Ga -3.13 -4.31 -2.54", "Ga 5.32 0.28 -2.54", "N -0.90 5.04 -2.67", "N -3.73 3.50 -2.67"]}, "heaped": {"shape": "three-dimensional", "raised_atoms": 1, "distances_between_neighbours_ang": [2.53, 2.55, 2.57, 2.58, 2.6, 2.61, 2.61, 2.64, 2.93, 2.97], "each_atom's_nearest_in_the_slab_ang": ["N 2.15, Ga 2.39", "N 2.14", "N 2.14", "Ga 3.99", "Ga 2.48", "N 2.15, Ga 2.39"], "heights_over_the_clean_slab's_highest_atom_but_H_ang": [2.01, 1.68, 1.7, 3.55, 2.1, 1.95], "largest_move_of_a_slab_atom_but_H_ang": 0.3, "bader_charge_e": -0.1, "atoms'_Hirshfeld_moments_muB": [0.0, 0.0, 0.0, 0.0, 0.0, 0.0], "moment_of_the_cell_muB": 0.0, "highest_filled_and_lowest_empty_level_on_the_mesh_from_the_vacuum_eV": [-4.85, -4.14], "binding_within_the_cluster_lifted_off_and_frozen_eV": 11.66, "binding_of_that_frozen_cluster_to_the_slab_eV": 9.47, "distance_to_its_periodic_image_ang": 6.1, "atoms_from_its_middle_ang": ["Pd 0.89 2.21 -0.15", "Pd 0.08 -1.59 -0.49", "Pd 2.32 -0.38 -0.46", "Pd 0.51 0.13 1.38", "Pd -2.48 -1.35 -0.07", "Pd -1.31 0.98 -0.22"], "nearest_slab_atoms_ang": ["N 3.23 -1.39 -2.11", "N 0.43 -2.91 -2.14", "N -1.98 1.54 -2.18", "N 0.81 3.07 -2.13", "Ga -1.07 -0.18 -2.29", "Ga 1.70 1.33 -2.23", "Ga -3.82 -1.51 -2.14", "Ga 1.55 -1.61 -3.06", "N -2.18 -1.47 -3.17", "N 0.63 0.07 -3.19", "Ga -1.29 -3.16 -3.01", "Ga 4.40 -0.10 -2.98", "Ga -0.89 2.88 -2.96"]}}, "states_in_HSE06+D3(BJ)": {"flat": {"moment_of_the_cell_muB": 0.0, "highest_filled_and_lowest_empty_level_on_the_mesh_from_the_vacuum_eV": [-5.11, -4.16]}, "heaped": {"moment_of_the_cell_muB": 0.0, "highest_filled_and_lowest_empty_level_on_the_mesh_from_the_vacuum_eV": [-5.08, -3.8]}, "clean slab": {"band_edges_from_the_vacuum_on_a_2x2_mesh_through_Gamma_eV": [-6.27, -3.46]}, "D3's_part_of_heaped_less_flat_which_can_jump_with_coordination_eV": 0.22}, "lone_adatom": {"binding_against_the_free_atom_eV": {"r²SCAN+rVV10": 2.95, "PBEsol": 2.88, "rev-vdW-DF2": 2.71, "HSE06+D3(BJ)": 2.52}, "in_r²SCAN+rVV10": {"each_atom's_nearest_in_the_slab_ang": ["N 2.07"], "heights_over_the_clean_slab's_highest_atom_but_H_ang": [1.62], "largest_move_of_a_slab_atom_but_H_ang": 0.29, "bader_charge_e": 0.01, "atoms'_Hirshfeld_moments_muB": [0.0], "moment_of_the_cell_muB": 0.0, "highest_filled_and_lowest_empty_level_on_the_mesh_from_the_vacuum_eV": [-5.09, -3.69]}}, "free_atom's_unpaired_electrons": {"r²SCAN+rVV10": 0.0, "PBEsol": 0.0, "rev-vdW-DF2": 0.0, "HSE06+D3(BJ)": 0.0}, "bulk_metal_cohesive_energy_eV": {"r²SCAN+rVV10": 4.44, "PBEsol": 4.44, "rev-vdW-DF2": 4.02}, "clean_slab_in_r²SCAN+rVV10": {"band_edges_from_the_vacuum_on_a_2x2_mesh_through_Gamma_eV": [-5.87, -3.91]}, "other_runs": "Those of the lone adatom, the clean slab and the other references are in this pair's record of two atoms, and each smaller cluster's in its own.", "notes_on_the_results": {"doubts": ["With 6 Pd a learned potential gave a lower structure that came too near its periodic image, such as an endless chain, so a larger cell may hold a lower and longer shape."]}, "run_times": ["relaxations with a learned potential, and not DFT, 5 runs (102 atoms): 1 to 20 s each on one shared H100.", "search for a cluster's structures on the learned potential PET-MAD-S v1.6.0 (102 atoms): 596 s on 8 vCPUs (AMD EPYC).", "search for a cluster's structures on the learned potential PET-OMat-S v1.0.0 (102 atoms): 309 s on 8 vCPUs (Intel Xeon).", "r²SCAN+rVV10 points of a first look at a cluster, in the DFT code, 8 runs (102 atoms): 156 to 341 s each on 8 vCPUs (AMD EPYC, AMD EPYC 9755, Intel Xeon).", "r²SCAN+rVV10 points of a first look at a cluster (first steps chosen on PET-MAD-S v1.6.0, corrected to them), in the DFT code, 6 runs (102 atoms): 108 to 277 s each on 8 vCPUs (AMD EPYC, AMD EPYC 9755).", "r²SCAN+rVV10 points of a first look at a cluster (first steps chosen on PET-OMat-S v1.0.0, corrected to them), in the DFT code, 7 runs (102 atoms): 115 to 362 s each on 8 vCPUs (AMD EPYC, AMD EPYC 9755, Intel Xeon).", "r²SCAN+rVV10 points that relax a cluster (first steps chosen on PET-OMat-S v1.0.0, corrected to them), in the DFT code, 2 runs (102 atoms): 57 to 108 s each on 8 vCPUs (AMD EPYC 9755).", "r²SCAN+rVV10 points that relax a cluster (first steps chosen on PET-MAD-S v1.6.0, corrected to them), in the DFT code, 2 runs (102 atoms): 74 to 188 s each on 8 vCPUs (Intel Xeon).", "r²SCAN+rVV10 points that relax a cluster, in the DFT code (102 atoms): 305 s on 8 vCPUs (Intel Xeon).", "r²SCAN+rVV10 points that relax a cluster, with the search for lower states (first steps chosen on PET-OMat-S v1.0.0, corrected to them), in the DFT code, 2 runs (102 atoms): 491 to 1,154 s each on 16 vCPUs (Intel Xeon).", "PBEsol points that relax a cluster, with the search for lower states (first steps chosen on PET-OMat-S v1.0.0, corrected to them), in the DFT code, 2 runs (102 atoms): 301 to 861 s each on 16 vCPUs (Intel Xeon).", "rev-vdW-DF2 points that relax a cluster, with the search for lower states (first steps chosen on PET-OMat-S v1.0.0, corrected to them), in the DFT code, 2 runs (102 atoms): 349 to 425 s each on 16 vCPUs (AMD EPYC 9755, Intel Xeon).", "HSE06+D3(BJ) single point of a cluster on its slab, with the search for lower states, in the DFT code, 2 runs (102 atoms): 3,508 to 5,813 s each on 32 vCPUs (AMD EPYC 9755, Intel Xeon).", "r²SCAN+rVV10 single points of a cluster lifted off its slab, with the search for lower states, in the DFT code, 2 runs (6 atoms): 186 to 263 s each on 8 vCPUs (AMD EPYC 9755)."]}